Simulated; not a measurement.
{"material": "Pm-3m TiRu(110) on Fdd2 Au₂O₃(010)", "family": "metals on semiconductors and insulators", "design": {"substrate": "Au2O3", "film": "TiRu", "fit": 1}, "method": "One abrupt interface between two stoichiometric slabs in vacuum, at 0 K, with the film strained to the substrate. Indices are on the axes of each space group's standard setting. Each crystal was relaxed beforehand in r²SCAN+rVV10 in VASP. The learned potential PET-MAD ranked its faces and endings, and with D3 chose the arrangement, and but for magnetic metals and some other magnets set the film's thinning and inner displacements and each slab's far face, which DFT holds as they are. r²SCAN+rVV10 in our DFT code (PAW, 480 eV, dipole correction) relaxed up to 6 Å on each side of the interface, and the same atoms of each slab alone, for up to three pairs of endings. The values are those of the pair with the highest work of separation less the cost of its two cuts, which is the potential's less what the bare slabs gain in DFT. Band edges are those of the unstrained bulk crystals in HSE06, plus any spin–orbit shift from r²SCAN in VASP, lined up by the atoms' potentials in each slab's middle, and followed to the interface along any field there.", "check_against_measurements": {"summary": "The barriers were compared with published measurements on 249 pairs, whatever face was measured and with a pair's two barriers related by its measured gap, and were 0.45 eV off for electrons and 0.53 for holes (root mean square), with the largest misses on wide gaps. Their differences between two substrates under one metal beat predicting none, though for electrons only narrowly without the gaps of over 5 eV, but those between two metals on one substrate didn't: they were 0.44 eV off against 0.38, though 70% of those measured at 0.2 eV or more had the right sign. The works were compared with those of 62 pairs, mostly from liquid drops on ceramics or glass and then raised by 28% (the median by which the solid metals' calculated surface energies exceed their liquids' measured surface tensions), and were 0.76 J/m² too high on average, most of all on nitrides, SiC and diamond, and their differences were worse than predicting none (1.04 against 0.54 J/m²). The dipole is unchecked. Where two metals' barriers were calculated to differ by 0.65 eV or more, the measured difference was typically a third of that, so a ranking of metals is the calculation's, and may not hold in real contacts. The 25 electron barriers that were calculated at 0.6 eV or less, with 1.5 eV or more for holes, were 0.5 eV too low on average. About a fifth of the library was added after this comparison: most of its magnets, ordered alloys and semimetals, every crystal of over 24 atoms, and those with Pr, Nd or a noble gas. Eleven electron barriers with those metals, seven of them Cr's, were then 0.77 eV off, or 0.43 without Cr on BN, which was 2.2 eV too low. Three more were stopped unfinished.", "properties": {"electron barrier": {"bar": "missed, with an error in a change of substrate of 0.63 eV, against a bar of 0.40 and 1.31 for predicting no change", "least_change_taken_as_resolved": "0.65 eV"}, "hole barrier": {"bar": "missed, with an error in a change of substrate of 0.80 eV, against a bar of 0.40 and 1.71 for predicting no change", "least_change_taken_as_resolved": "0.8 eV"}}, "failed": {"a barrier's change between two metals on one substrate": "an error of 0.44 eV, against a bar of 0.40 and 0.38 for predicting no change", "work of separation": "an error in a change of 1.04 J/m², against a bar of 0.45 and 0.54 for predicting no change"}}, "known_limit": "Against measurements of liquid metals on crystals with a gap, this method's works of separation did worse than predicting no change. They are those of ideal, clean faces, and can be many times the measured ones, above all on diamond, SiC and nitrides. Our DFT code often warns that a k-mesh, which is shifted off Γ, lacks the crystal's symmetry. For 107 bulk crystals with that warning, the HSE06 gaps were within 0.1 eV of VASP's. Its effect on the slabs is untested.", "warnings": ["Nothing tests how far the two crystals would react in time, or whether this interface could be grown. Other faces, endings or oxygen contents can give very different values."], "caution": "Some of these results are doubtful; see the notes after them.", "substrate": {"formula": "Au2O3", "space_group": "Fdd2", "lattice_lengths_A": [10.542, 12.862, 3.847], "face": "(010)", "cells_in_the_ending": 1, "outer_planes_before_relaxing": "O, Au at 0.5 Å, O at 1.1 Å, Au at 1.6 Å", "on_the_relaxed_bare_face": "each element's outermost atom lies at a depth of 0.0 Å for O and 0.5 Å for Au", "hse06_gap_eV": 2.5, "r2scan_rvv10_gap_without_spin_orbit_coupling_eV": 1.28, "spin_orbit_coupling_included": true, "bare_ionisation_energy_eV": 7.57, "bare_electron_affinity_eV": 5.06}, "film": {"formula": "TiRu", "space_group": "Pm-3m", "lattice_lengths_A": [3.064, 3.064, 3.064], "face": "(110)", "cells_in_the_ending": 1, "outer_planes_before_relaxing": "TiRu, TiRu at 2.2 Å", "on_the_relaxed_bare_face": "each element's outermost atom lies at a depth of 0.0 Å for Ti and 0.2 Å for Ru", "note": "The lattice lengths are the unstrained crystal's, and the bare levels the strained film's.", "bare_work_function_eV": 4.56}, "fit": "6 cells of TiRu(110) on 4 of Au₂O₃(010), with [1-12] along [001], in 81.1 Å² and 212 atoms; the film is strained by +2.5% and −0.7% in the plane and −0.4% along its normal", "values": {"electron_barrier_eV": 0.86, "hole_barrier_eV": 1.65, "work_of_separation_J_per_m2": 7.05, "shortest_distance_across_A": 1.78, "interface_dipole_eV": -1.36}, "standard_errors": {}, "definitions": {"electron_barrier_eV": "The substrate's conduction edge less the Fermi level.", "hole_barrier_eV": "The Fermi level less the substrate's valence edge.", "work_of_separation_J_per_m2": "The energy to part the interface into two relaxed slabs, with the film still strained.", "shortest_distance_across_A": "The shortest distance between an atom of the substrate and one of the film.", "interface_dipole_eV": "How far joining raises the film's levels against the substrate's, from where a common vacuum level puts them."}, "search": ["the learned potential PET-MAD, with D3's dispersion, relaxed 32 placings, and has a work of separation of 7.10 J/m² for this one", "Au₂O₃ ends, before relaxing and in one cell of its face, in O, Au at 0.5 Å, O at 1.1 Å, Au at 1.6 Å", "TiRu ends, before relaxing and in one cell of its face, in TiRu, TiRu at 2.2 Å"], "other_endings": [], "bonding": "shortest distance across 1.78 Å (Ti–O, the film's atom first); contacts within 1.17 times their covalent radii and 0.7 Å of both atoms' shortest: Ti–O 17.3 per nm² at 1.78–2.03 Å, Ru–O 11.1 per nm² at 1.93–2.21 Å, Ru–Au 2.5 per nm² at 2.60–2.70 Å", "structure": {"cell_A": [[-7.694, 0.0, 0.0], [0.0, -10.542, 0.0], [0.0, 0.0, 48.0]], "symbols": "O Au O Au O O Au O Au O O Au O Au O O Au O Au O O Au O Au O O Au O Au O O Au O Au O O Au O Au O O Au O Au O O Au O Au O O Au O Au O O Au O Au O O Au O Au O O Au O Au O O Au O Au O O Au O Au O O Au O Au O O Au O Au O O Au O Au O O Au O Au O O Au O Au O O Au O Au O O Au O Au O O Au O Au O O Au O Au O O Au O Au O O Au O Au O O Au O Au O Ti Ru Ti Ru Ti Ru Ti Ru Ti Ru Ti Ru Ti Ru Ti Ru Ti Ru Ti Ru Ti Ru Ti Ru Ti Ru Ti Ru Ti Ru Ti Ru Ti Ru Ti Ru Ti Ru Ti Ru Ti Ru Ti Ru Ti Ru Ti Ru Ti Ru Ti Ru Ti Ru Ti Ru Ti Ru Ti Ru Ti Ru Ti Ru Ti Ru Ti Ru Ti Ru Ti Ru", "substrate_atoms": 140, "positions_from_the_learned_potential_A": [[-6.6, -2.61, 6.98], [-5.21, -3.88, 7.49], [-3.85, -5.28, 7.76], [-6.93, -1.42, 8.49], [-4.44, -2.82, 9.12], [-7.24, -0.18, 10.13], [-3.89, -4.04, 10.61], [-6.49, -2.64, 11.2], [-3.87, -1.23, 11.77], [-3.36, -5.08, 12.25], [-4.33, -2.44, 13.35], [-2.91, -3.87, 13.82], [-5.51, -5.27, 14.41], [-4.83, -1.4, 14.99], [-6.25, -2.83, 15.47], [-5.29, -0.19, 16.56], [-5.79, -4.04, 17.04], [-4.55, -2.64, 17.62], [-5.79, -1.23, 18.21], [-5.29, -5.08, 18.68], [-6.25, -2.44, 19.78], [-4.83, -3.87, 20.25], [-3.59, -5.27, 20.84], [-6.75, -1.4, 21.43], [-4.33, -2.83, 21.9], [-7.21, -0.19, 23.0], [-3.87, -4.03, 23.49], [-6.56, -2.59, 24.08], [-3.94, -1.22, 24.69], [-3.35, -5.09, 25.13], [-4.54, -2.17, 26.34], [-2.58, -3.98, 26.81], [-6.36, -4.0, 28.69], [-6.43, -10.46, 27.8], [-0.16, -1.99, 29.11], [-2.75, -2.61, 6.98], [-1.36, -3.88, 7.49], [-0.0, -5.28, 7.76], [-3.08, -1.42, 8.49], [-0.6, -2.82, 9.12], [-3.39, -0.18, 10.13], [-0.05, -4.04, 10.61], [-2.64, -2.64, 11.2], [-0.03, -1.23, 11.77], [-7.21, -5.08, 12.25], [-0.48, -2.44, 13.35], [-6.75, -3.87, 13.82], [-1.66, -5.27, 14.41], [-0.98, -1.4, 14.99], [-2.4, -2.83, 15.47], [-1.44, -0.19, 16.56], [-1.94, -4.04, 17.04], [-0.7, -2.64, 17.62], [-1.94, -1.23, 18.21], [-1.44, -5.08, 18.68], [-2.4, -2.44, 19.78], [-0.98, -3.87, 20.25], [-7.43, -5.27, 20.84], [-2.91, -1.4, 21.43], [-0.48, -2.83, 21.9], [-3.36, -0.19, 23.0], [-0.07, -4.03, 23.46], [-2.68, -2.64, 24.18], [-0.1, -1.16, 24.67], [-7.19, -5.02, 25.13], [-0.58, -2.1, 26.32], [-5.84, -3.6, 25.89], [-1.92, -4.24, 29.02], [-2.11, -1.26, 27.26], [-4.29, -2.71, 29.07], [-4.68, -7.88, 6.98], [-3.28, -9.15, 7.49], [-1.93, -0.0, 7.76], [-5.01, -6.69, 8.49], [-2.52, -8.09, 9.12], [-5.31, -5.45, 10.13], [-1.97, -9.31, 10.61], [-4.56, -7.91, 11.2], [-1.95, -6.51, 11.77], [-1.44, -10.35, 12.25], [-2.4, -7.71, 13.35], [-0.98, -9.14, 13.82], [-3.59, 0.0, 14.41], [-2.91, -6.67, 14.99], [-4.33, -8.1, 15.47], [-3.36, -5.46, 16.56], [-3.87, -9.31, 17.04], [-2.62, -7.91, 17.62], [-3.87, -6.51, 18.21], [-3.36, -10.35, 18.68], [-4.33, -7.71, 19.78], [-2.91, -9.14, 20.25], [-1.66, 0.0, 20.84], [-4.83, -6.67, 21.43], [-2.4, -8.1, 21.9], [-5.29, -5.46, 23.0], [-1.94, -9.29, 23.49], [-4.58, -7.85, 24.02], [-1.99, -6.46, 24.66], [-1.27, -10.17, 25.22], [-2.35, -7.48, 26.36], [-7.61, -8.78, 26.09], [-3.54, -0.4, 28.45], [-3.27, -6.45, 27.96], [-4.91, -8.34, 29.58], [-0.83, -7.88, 6.98], [-7.13, -9.15, 7.49], [-5.77, -0.0, 7.76], [-1.16, -6.69, 8.49], [-6.37, -8.09, 9.12], [-1.47, -5.45, 10.13], [-5.82, -9.31, 10.61], [-0.72, -7.91, 11.2], [-5.8, -6.51, 11.77], [-5.29, -10.35, 12.25], [-6.25, -7.71, 13.35], [-4.83, -9.14, 13.82], [-7.43, 0.0, 14.41], [-6.75, -6.67, 14.99], [-0.48, -8.1, 15.47], [-7.21, -5.46, 16.56], [-0.02, -9.31, 17.04], [-6.47, -7.91, 17.62], [-0.02, -6.51, 18.21], [-7.21, -10.35, 18.68], [-0.48, -7.71, 19.78], [-6.75, -9.14, 20.25], [-5.51, 0.0, 20.84], [-0.98, -6.67, 21.43], [-6.25, -8.1, 21.9], [-1.44, -5.46, 23.0], [-5.8, -9.31, 23.49], [-0.71, -7.86, 24.1], [-5.82, -6.45, 24.64], [-5.18, -10.24, 25.22], [-6.15, -7.35, 26.43], [-3.76, -8.92, 26.06], [-1.56, -9.45, 28.93], [-6.06, -5.69, 27.65], [-0.27, -7.04, 29.07], [-4.94, -5.73, 41.02], [-4.94, -3.09, 40.86], [-3.66, -3.97, 38.91], [-6.22, -4.84, 38.85], [-4.95, -5.72, 36.71], [-4.94, -3.09, 36.69], [-3.65, -3.95, 34.53], [-6.22, -4.83, 34.6], [-4.94, -5.72, 32.44], [-4.92, -3.08, 32.38], [-3.57, -4.09, 30.04], [-6.29, -4.88, 30.5], [-4.94, -0.46, 41.02], [-4.94, -8.36, 40.86], [-3.66, -9.24, 38.91], [-6.22, -10.12, 38.85], [-4.95, -0.45, 36.71], [-4.94, -8.36, 36.69], [-3.67, -9.26, 34.52], [-6.23, -10.13, 34.6], [-4.93, -0.46, 32.29], [-4.98, -8.35, 32.55], [-3.36, -9.44, 29.44], [-6.13, -9.97, 30.44], [-7.5, -3.97, 41.02], [-7.5, -1.33, 40.86], [-6.22, -2.21, 38.91], [-1.09, -3.09, 38.85], [-7.51, -3.96, 36.71], [-7.51, -1.33, 36.69], [-6.22, -2.19, 34.51], [-1.1, -3.08, 34.58], [-7.52, -3.95, 32.4], [-7.47, -1.3, 32.38], [-6.08, -2.38, 29.62], [-1.09, -3.09, 30.52], [-7.5, -9.24, 41.02], [-7.5, -6.6, 40.86], [-6.22, -7.48, 38.91], [-1.09, -8.36, 38.85], [-7.51, -9.24, 36.71], [-7.51, -6.6, 36.69], [-6.23, -7.49, 34.55], [-1.1, -8.37, 34.6], [-7.5, -9.26, 32.4], [-7.53, -6.59, 32.47], [-6.42, -7.34, 30.11], [-1.08, -8.32, 30.52], [-2.37, -2.21, 41.02], [-2.37, -10.11, 40.86], [-1.09, -0.46, 38.91], [-3.66, -1.33, 38.85], [-2.38, -2.21, 36.71], [-2.38, -10.11, 36.69], [-1.1, -0.45, 34.5], [-3.67, -1.33, 34.57], [-2.36, -2.17, 32.33], [-2.38, -10.11, 32.37], [-0.74, -0.39, 29.8], [-3.65, -1.3, 30.34], [-2.37, -7.48, 41.02], [-2.37, -4.84, 40.86], [-1.09, -5.73, 38.91], [-3.66, -6.6, 38.85], [-2.38, -7.48, 36.71], [-2.38, -4.84, 36.69], [-1.1, -5.72, 34.55], [-3.66, -6.59, 34.62], [-2.4, -7.5, 32.41], [-2.4, -4.86, 32.42], [-1.27, -5.74, 30.0], [-3.74, -6.71, 30.54]], "relaxed_positions_A": [[-6.6, -2.61, 6.98], [-5.21, -3.88, 7.49], [-3.85, -5.28, 7.76], [-6.93, -1.42, 8.49], [-4.44, -2.82, 9.12], [-7.24, -0.18, 10.13], [-3.89, -4.04, 10.61], [-6.49, -2.64, 11.2], [-3.87, -1.23, 11.77], [-3.36, -5.08, 12.25], [-4.33, -2.44, 13.35], [-2.91, -3.87, 13.82], [-5.51, -5.27, 14.41], [-4.83, -1.4, 14.99], [-6.25, -2.83, 15.47], [-5.29, -0.19, 16.56], [-5.79, -4.04, 17.04], [-4.55, -2.64, 17.62], [-5.79, -1.23, 18.21], [-5.29, -5.08, 18.68], [-6.25, -2.44, 19.78], [-4.83, -3.87, 20.25], [-3.59, -5.27, 20.84], [-6.75, -1.4, 21.43], [-4.33, -2.83, 21.9], [-7.21, -0.19, 23.0], [-3.86, -4.03, 23.49], [-6.55, -2.58, 24.04], [-3.94, -1.22, 24.68], [-3.34, -5.08, 25.13], [-4.57, -2.16, 26.33], [-2.65, -4.11, 26.88], [-6.68, -4.0, 28.81], [-6.41, -10.61, 27.79], [-0.35, -1.92, 29.17], [-2.75, -2.61, 6.98], [-1.36, -3.88, 7.49], [-0.0, -5.28, 7.76], [-3.08, -1.42, 8.49], [-0.6, -2.82, 9.12], [-3.39, -0.18, 10.13], [-0.05, -4.04, 10.61], [-2.64, -2.64, 11.2], [-0.03, -1.23, 11.77], [-7.21, -5.08, 12.25], [-0.48, -2.44, 13.35], [-6.75, -3.87, 13.82], [-1.66, -5.27, 14.41], [-0.98, -1.4, 14.99], [-2.4, -2.83, 15.47], [-1.44, -0.19, 16.56], [-1.94, -4.04, 17.04], [-0.7, -2.64, 17.62], [-1.94, -1.23, 18.21], [-1.44, -5.08, 18.68], [-2.4, -2.44, 19.78], [-0.98, -3.87, 20.25], [-7.43, -5.27, 20.84], [-2.91, -1.4, 21.43], [-0.48, -2.83, 21.9], [-3.36, -0.19, 23.0], [-0.07, -4.03, 23.47], [-2.68, -2.64, 24.15], [-0.05, -1.14, 24.67], [-7.19, -5.02, 25.14], [-0.43, -2.05, 26.35], [-5.86, -3.6, 25.89], [-2.12, -4.23, 29.04], [-2.08, -1.38, 27.23], [-4.59, -2.75, 29.14], [-4.68, -7.88, 6.98], [-3.28, -9.15, 7.49], [-1.93, -0.0, 7.76], [-5.01, -6.69, 8.49], [-2.52, -8.09, 9.12], [-5.31, -5.45, 10.13], [-1.97, -9.31, 10.61], [-4.56, -7.91, 11.2], [-1.95, -6.51, 11.77], [-1.44, -10.35, 12.25], [-2.4, -7.71, 13.35], [-0.98, -9.14, 13.82], [-3.59, 0.0, 14.41], [-2.91, -6.67, 14.99], [-4.33, -8.1, 15.47], [-3.36, -5.46, 16.56], [-3.87, -9.31, 17.04], [-2.62, -7.91, 17.62], [-3.87, -6.51, 18.21], [-3.36, -10.35, 18.68], [-4.33, -7.71, 19.78], [-2.91, -9.14, 20.25], [-1.66, 0.0, 20.84], [-4.83, -6.67, 21.43], [-2.4, -8.1, 21.9], [-5.29, -5.46, 23.0], [-1.92, -9.3, 23.49], [-4.58, -7.86, 24.04], [-1.99, -6.47, 24.64], [-1.23, -10.17, 25.23], [-2.4, -7.5, 26.32], [-7.57, -8.78, 26.14], [-3.54, -0.62, 28.45], [-3.29, -6.55, 28.01], [-4.9, -8.49, 29.64], [-0.83, -7.88, 6.98], [-7.13, -9.15, 7.49], [-5.77, -0.0, 7.76], [-1.16, -6.69, 8.49], [-6.37, -8.09, 9.12], [-1.47, -5.45, 10.13], [-5.82, -9.31, 10.61], [-0.72, -7.91, 11.2], [-5.8, -6.51, 11.77], [-5.29, -10.35, 12.25], [-6.25, -7.71, 13.35], [-4.83, -9.14, 13.82], [-7.43, 0.0, 14.41], [-6.75, -6.67, 14.99], [-0.48, -8.1, 15.47], [-7.21, -5.46, 16.56], [-0.02, -9.31, 17.04], [-6.47, -7.91, 17.62], [-0.02, -6.51, 18.21], [-7.21, -10.35, 18.68], [-0.48, -7.71, 19.78], [-6.75, -9.14, 20.25], [-5.51, 0.0, 20.84], [-0.98, -6.67, 21.43], [-6.25, -8.1, 21.9], [-1.44, -5.46, 23.0], [-5.8, -9.3, 23.48], [-0.71, -7.86, 24.08], [-5.83, -6.45, 24.65], [-5.19, -10.25, 25.22], [-6.15, -7.29, 26.47], [-3.83, -8.89, 26.0], [-1.8, -9.43, 28.96], [-6.11, -5.61, 27.69], [-0.3, -7.0, 29.13], [-4.99, -5.81, 41.02], [-4.99, -3.17, 40.85], [-3.71, -4.05, 38.91], [-6.27, -4.93, 38.84], [-4.99, -5.8, 36.7], [-4.99, -3.17, 36.68], [-3.71, -4.03, 34.52], [-6.27, -4.92, 34.6], [-4.98, -5.8, 32.43], [-4.99, -3.19, 32.42], [-3.76, -4.12, 30.08], [-6.36, -4.98, 30.45], [-4.99, -0.54, 41.02], [-4.99, -8.44, 40.85], [-3.71, -9.32, 38.91], [-6.27, -10.2, 38.84], [-4.99, -0.53, 36.7], [-4.99, -8.44, 36.68], [-3.72, -9.33, 34.51], [-6.28, -10.21, 34.59], [-4.98, -0.55, 32.31], [-5.0, -8.44, 32.52], [-3.6, -9.39, 28.54], [-6.19, -10.06, 30.43], [-7.55, -4.05, 41.02], [-7.55, -1.41, 40.85], [-6.27, -2.29, 38.91], [-1.14, -3.17, 38.84], [-7.56, -4.05, 36.7], [-7.56, -1.41, 36.68], [-6.28, -2.27, 34.5], [-1.15, -3.16, 34.58], [-7.57, -4.04, 32.4], [-7.53, -1.41, 32.39], [-6.29, -2.27, 29.8], [-1.17, -3.16, 30.52], [-7.55, -9.32, 41.02], [-7.55, -6.68, 40.85], [-6.27, -7.56, 38.91], [-1.14, -8.44, 38.84], [-7.56, -9.32, 36.7], [-7.56, -6.68, 36.68], [-6.27, -7.58, 34.52], [-1.14, -8.44, 34.6], [-7.56, -9.34, 32.38], [-7.54, -6.67, 32.47], [-6.47, -7.45, 30.14], [-1.13, -8.37, 30.53], [-2.42, -2.29, 41.02], [-2.42, -10.19, 40.85], [-1.14, -0.54, 38.91], [-3.71, -1.41, 38.84], [-2.43, -2.29, 36.7], [-2.43, -10.2, 36.68], [-1.16, -0.53, 34.49], [-3.72, -1.41, 34.57], [-2.44, -2.27, 32.33], [-2.4, -10.2, 32.43], [-1.07, -0.39, 29.93], [-3.74, -1.41, 30.4], [-2.42, -7.56, 41.02], [-2.42, -4.92, 40.85], [-1.14, -5.81, 38.91], [-3.71, -6.68, 38.84], [-2.43, -7.56, 36.7], [-2.43, -4.92, 36.68], [-1.14, -5.8, 34.54], [-3.7, -6.67, 34.61], [-2.4, -7.58, 32.43], [-2.45, -4.95, 32.43], [-1.44, -5.77, 29.99], [-3.78, -6.82, 30.55]], "largest_force_eV_per_A": 0.072}, "notes_on_the_results": {"warnings": ["The slab of Au₂O₃ carries a field, by which its levels are put 0.24 eV lower at the interface than in its middle. The values are less sure for that.", "Alone, the slab of Au₂O₃ has states deep in its gap, as a face that isn't fully reconstructed does. Its bare levels, the dipole and the work may therefore be far from a real surface's, and so may the line-up where the crystals hardly bond.", "The joined cell has rearranged, moving an atom of O in Au₂O₃ by 2.9 Å and an atom of Ti in TiRu by 1.7 Å, and another search could end elsewhere.", "The crystals have begun to react or mix, and the values include that. These atoms have lost at least half of their shortest bonds to their own crystal, and are bonded to the other: 1 Au of Au₂O₃ (from O to Ti), 1 O of Au₂O₃ (from Au to Ru), 2 Au of Au₂O₃ (from O to Ru) and 7 O of Au₂O₃ (from Au to Ti)."]}, "run_times": ["structure search with the learned potential PET-MAD and D3 (212 atoms): 560 s on 16 vCPUs (Intel Xeon).", "r²SCAN+rVV10 potentials and edges of a bulk crystal in our DFT code (10 atoms): 10 s on 16 vCPUs (AMD EPYC).", "HSE06 band edges of a bulk crystal in our DFT code (10 atoms): 13 s on 16 vCPUs (AMD EPYC).", "r²SCAN+rVV10 relaxation of a slab in our DFT code, 3 runs (72 to 212 atoms): 91 to 1,446 s each on 16 vCPUs (Intel Xeon).", "r²SCAN+rVV10 single point of a slab in our DFT code (212 atoms): 665 s on 60 vCPUs (Intel Xeon).", "r²SCAN+rVV10 single point of a slab in our DFT code, 2 runs (72 to 140 atoms): 179 to 538 s each on 16 vCPUs (Intel Xeon)."]}